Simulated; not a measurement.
{"formula": "FrCl5", "space_group": "C2/m", "property": "Bader charges", "method": {"name": "r²SCAN+rVV10, with Bader's analysis of the density", "program": "our DFT code", "known_error": "In our tests on over 100 crystals, our DFT code's and VASP's mean charges of an element differed by 0.01 e in the median, and by about 0.3 e at most, in perchlorates, where our DFT code's match a calculation with all the electrons."}, "notes": ["Sites are numbered by element in the order of the structure's list, and are given only where an element's atoms differ by 0.05 e or more.", "A Bader charge is not an oxidation state: in a salt it's usually smaller, and in an alloy it also counts how the atoms share the space.", "Our own script averages the atoms' charges, and gives any maximum of the density on a bond between two like atoms of a non-metal or metalloid to those atoms.", "The values leave out spin–orbit coupling.", "The remaining notes are on the crystal's structure and ground state.", "Nearly all the compounds of Fr from which the hull is built are copies of like elements' compounds, so a missing competing phase is likelier than usual.", "DFT overbinds the Cl₃⁻ ion. In our test of the free ion, Cl⁻ and Cl₂ bind by 1.07 eV in CCSD(T), but by 1.50 in r²SCAN and 1.29 in HSE06. So a crystal that holds it can seem more stable than it is, by about that difference for each ion. In our tests on three salts of Br₃⁻ and I₃⁻, which are measured from the solid halogens, r²SCAN and HSE06 differed by under 0.1 eV, against 0.6 to 0.7 for those of F₃⁻.", "The gap of a halide in r²SCAN+rVV10 is typically 25 to 35% too narrow, by our tests."], "caution": "The crystal's structure or ground state is in some doubt; see the notes after the results.", "structure": {"cell": {"a": 9.266, "b": 6.651, "c": 7.421, "beta": 126.18}, "sites": [["Fr", "2a", 0, 0, 0], ["Cl", "2c", 0, 0, 0.5], ["Cl", "4i", 0.285, 0, 0.8228], ["Cl", "4i", 0.4442, 0, 0.5856]], "relaxed_in": "r²SCAN+rVV10", "starting_structure": "a guess, made by putting other elements into another crystal's structure, with its cell estimated from like compounds, by learned potentials and a fit to DFT's volumes"}, "values": {"mean_charges_e": {"Fr": 0.91, "Cl": -0.18}, "charges_of_unlike_sites_e": {"Cl1": -0.04, "Cl2": -0.36, "Cl3": -0.07}, "mean_basin_volumes_Å3": {"Fr": 42.7, "Cl": 28.4}}, "ground_state": {"method": "r²SCAN+rVV10", "program": "our DFT code", "energy_above_hull_meV_per_atom": 0, "magnetic_order": "none"}, "notes_on_the_results": {"notes": ["The remaining notes are on the crystal's structure and ground state.", "The crystal's relaxation began in space group Cm with 6 atoms in the primitive cell, and ended within 0.03 Å of the higher symmetry of space group C2/m.", "The crystal's strongest bonds, judged by their lengths, formed layers before its relaxation, and now form a three-dimensional network."]}, "run_times": {"this_property": ["Our DFT code, r²SCAN+rVV10 single point with Bader charges (6 atoms, 245 k-points): 56 s on 4 vCPUs (Intel Xeon)."]}}